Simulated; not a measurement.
{"material": "amorphous Ge₂₇Ga₁₅Si₇Se₅₁", "family": "chalcogenide glasses", "design": {"Ge": 27, "As": 0, "Sb": 0, "Si": 7, "Ga": 15, "chalcogens": {"Se": 100}}, "nominal_atomic_percent": {"Ge": 27, "Ga": 15, "Si": 7, "Se": 51.0}, "method": "One small cell of this glass, which a learned potential quenched from the melt. r²SCAN-D3 in the DFT code relaxed the atoms without spin, in a cell whose volume the potential had set, and HSE06 was run on the result. A gap lies between a cell's highest filled and lowest empty levels at Γ. The gap without tail states leaves about four orbitals per hundred atoms out of each band. The formation energy is from the elements' crystals, with no correction. The quench is many orders of magnitude faster than any real melt's, and the glass has no hydrogen or pores, so a deposited film may be denser or lighter. This composition may crystallise or unmix when it is really melted. In tests r²SCAN-D3 lowered the potential's resting cells by 20 to 75 meV/atom, so the potential's structures are approximate.", "check_against_measurements": "None of these values has been checked against measurements.", "atoms_in_the_cell": {"Ga": 12, "Ge": 22, "Se": 41, "Si": 6}, "shows_crystalline_order": false, "formation_energy_ev_per_atom": -0.288, "r2scan_gap_ev": 0.994, "r2scan_gap_without_tail_states_ev": 1.846, "hse06_gap_ev": 1.322, "hse06_gap_without_tail_states_ev": 2.285, "relaxation": {"converged": true, "steps": 16, "energy_change_ev": -3.231, "largest_force_left_ev_per_angstrom": 0.038}, "structure_from_the_learned_potential": {"cubic_cell_side_angstrom": 12.946, "positions_angstrom": {"Ga": [[2.157, 3.179, 4.39], [11.51, 12.857, 12.16], [5.685, 2.166, 4.454], [7.752, 12.137, 10.636], [0.607, 6.092, 2.889], [1.185, 11.264, 9.323], [2.266, 11.142, 12.942], [3.905, 0.863, 1.549], [2.413, 6.37, 6.303], [8.307, 4.86, 7.554], [4.872, 11.589, 7.733], [5.262, 1.997, 9.125]], "Ge": [[8.047, 10.211, 1.415], [12.121, 5.693, 9.199], [0.251, 7.038, 12.316], [6.178, 8.162, 11.3], [10.663, 4.249, 0.489], [6.28, 1.971, 6.82], [4.191, 8.48, 3.629], [4.793, 7.677, 9.133], [1.589, 10.494, 5.775], [0.882, 10.025, 1.832], [12.361, 2.913, 1.877], [3.205, 8.644, 5.871], [6.816, 5.807, 1.325], [7.204, 2.009, 2.437], [10.381, 9.472, 10.143], [11.04, 10.095, 1.803], [10.873, 0.275, 8.502], [5.6, 9.689, 1.907], [9.138, 8.688, 6.826], [8.446, 12.873, 1.456], [12.761, 0.568, 1.228], [5.175, 9.223, 7.205]], "Se": [[4.162, 5.139, 11.743], [8.745, 2.682, 6.429], [9.929, 4.251, 9.447], [11.668, 6.442, 1.398], [6.909, 2.824, 10.611], [2.408, 6.614, 8.869], [5.488, 6.383, 3.895], [7.834, 9.935, 11.872], [6.358, 12.649, 6.108], [5.498, 2.459, 0.829], [2.924, 2.642, 9.218], [1.657, 4.028, 2.074], [12.784, 0.301, 10.051], [12.774, 3.018, 7.466], [3.667, 4.413, 5.747], [11.101, 7.14, 10.986], [12.562, 9.51, 8.519], [4.617, 11.575, 0.781], [5.979, 5.543, 8.347], [0.505, 4.593, 11.184], [11.271, 2.885, 4.033], [1.548, 11.495, 3.613], [7.683, 6.219, 11.585], [2.048, 0.723, 12.876], [2.163, 7.881, 2.31], [5.379, 12.555, 9.971], [11.568, 10.43, 12.215], [8.438, 7.61, 2.234], [9.138, 0.706, 12.105], [2.514, 10.038, 10.838], [4.849, 8.015, 0.312], [8.624, 4.066, 2.117], [11.648, 12.649, 6.31], [0.041, 6.015, 5.301], [3.487, 1.152, 3.957], [10.865, 9.274, 5.098], [2.431, 12.222, 7.358], [10.575, 12.472, 2.626], [8.998, 11.748, 8.625], [7.112, 9.504, 5.337], [8.96, 6.387, 5.673]], "Si": [[6.105, 4.892, 10.555], [12.219, 10.455, 6.454], [10.517, 2.591, 7.963], [0.006, 3.677, 5.285], [7.434, 7.488, 4.295], [2.6, 4.669, 10.155]]}}, "structure_relaxed_by_dft": {"cubic_cell_side_angstrom": 12.946, "positions_angstrom": {"Ga": [[2.228, 3.113, 4.484], [11.434, 12.704, 12.167], [5.998, 1.976, 4.428], [7.765, 12.136, 10.558], [0.719, 6.013, 2.978], [1.124, 11.275, 9.405], [2.274, 11.473, 0.093], [3.887, 1.12, 1.577], [2.387, 6.214, 6.384], [8.709, 5.648, 8.223], [4.99, 11.62, 7.564], [5.278, 1.998, 9.088]], "Ge": [[7.948, 10.117, 1.469], [11.978, 5.302, 9.393], [0.313, 6.88, 12.316], [6.166, 8.325, 11.215], [10.595, 4.368, 0.598], [6.374, 2.191, 6.834], [3.973, 8.453, 3.486], [4.785, 7.941, 8.99], [1.719, 10.39, 5.813], [0.541, 11.055, 1.882], [12.229, 2.841, 1.947], [3.345, 8.511, 5.876], [6.563, 5.765, 1.241], [7.363, 2.095, 2.326], [10.401, 9.195, 10.234], [11.028, 10.094, 1.945], [10.796, 0.158, 8.337], [5.434, 9.738, 1.817], [9.287, 8.521, 6.513], [8.233, 12.812, 1.439], [12.67, 0.467, 1.259], [5.428, 9.252, 7.005]], "Se": [[4.035, 5.271, 11.597], [8.737, 3.093, 6.699], [10.27, 3.527, 10.145], [11.803, 6.42, 1.479], [6.86, 2.977, 10.534], [1.998, 6.41, 8.785], [5.458, 6.416, 3.784], [7.871, 9.971, 11.865], [6.517, 12.826, 6.066], [5.58, 2.595, 0.811], [2.915, 2.526, 9.09], [1.536, 3.867, 2.166], [12.606, 0.253, 9.981], [12.644, 2.929, 7.569], [3.709, 4.372, 5.792], [11.036, 6.933, 11.181], [12.594, 9.484, 8.53], [4.621, 11.783, 0.831], [5.845, 5.787, 8.317], [0.573, 4.366, 11.276], [11.221, 2.792, 4.158], [2.092, 11.391, 3.695], [7.594, 6.316, 11.507], [2.046, 1.025, 12.944], [2.006, 7.859, 2.214], [5.403, 12.563, 9.86], [11.547, 10.283, 12.229], [8.372, 7.499, 1.9], [9.036, 0.628, 12.078], [2.48, 10.257, 10.99], [4.698, 8.189, 0.145], [8.519, 4.292, 2.268], [11.663, 12.536, 6.213], [0.102, 5.87, 5.359], [3.688, 1.218, 4.01], [11.202, 9.077, 4.982], [2.474, 12.121, 7.405], [10.41, 12.484, 2.526], [9.025, 11.574, 8.603], [7.298, 9.509, 5.084], [8.904, 6.322, 5.348]], "Si": [[6.004, 5.022, 10.46], [12.335, 10.369, 6.424], [10.395, 2.509, 8.159], [0.031, 3.46, 5.372], [7.464, 7.444, 4.037], [2.528, 4.554, 10.022]]}}, "run_times": ["a learned potential's quench at 0.5 K/ps in LAMMPS, 4 melts to a run, 4 runs (400 atoms): 4,908 to 6,961 s each on 4 vCPUs (AMD EPYC, Intel Xeon).", "a learned potential's quench of 6 small cells in LAMMPS (81 atoms): 269 s on 4 vCPUs (AMD EPYC).", "r²SCAN-D3 relaxation, 6 runs (78 to 82 atoms): 155 to 306 s each on 16 vCPUs (AMD EPYC, Intel Xeon).", "r²SCAN-D3 single point, 6 runs (78 to 82 atoms): 9 to 32 s each on 16 vCPUs (AMD EPYC, Intel Xeon).", "HSE06 single point, 6 runs (78 to 82 atoms): 24 to 44 s each on 16 vCPUs (AMD EPYC)."]}